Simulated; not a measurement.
{"reaction": "SiH4 + H → SiH3 + H2", "what": "Abstraction in the gas: H takes H from Si.", "about": "One reaction of two uncharged molecules in the gas. The first is a precursor for atomic layer or chemical vapour deposition, a fragment of one or the product of its earlier exchanges, and the other a co-reactant, etchant, by-product or radical that it may meet. Such reactions run where doses overlap, and are only analogues of those on a surface. The reaction was listed by rule, so the same pair may react faster in another way, and its molecules may never have been made. Each is taken as a monomer, though some, such as BH3 and many of Al's, dimerise. Formulas show which atoms are joined, and no multiple bonds.", "method": {"program": "PySCF 2.15.1, in Gaussian basis sets with density fitting. Elements beyond Kr have scalar-relativistic core potentials, and lighter ones no relativity.", "search": "The learned potential OrbMol-v2 searched each molecule's shapes, conformers and spins. It sought the path from random guesses with the bonds half made, and by drawing the free molecules together, and followed each saddle down on both sides. Isomers of one complex are taken to interconvert freely.", "structures": "The lowest few forms of each molecule and the lowest path's saddles were relaxed in ωB97X-D3(BJ), in def2-TZVP with def2-SVP on C and H. So were that path's intermediates, and the reactants' complex and the deepest one where the potential binds them by over 34 kJ/mol, in one whole spin. That functional also gave the harmonic vibrations (by finite differences), the dipoles, the Mayer bond orders and the Hirshfeld charges, whose free atoms are spherical, spin-restricted Hartree–Fock ones.", "energies": "Single points on those structures in def2-TZVPD, with no counterpoise correction. ωB97M-V is the main method, and each molecule has the spin that is lowest in it. Open shells are unrestricted, and so is a singlet saddle, pair's complex or molecule with a partly filled d shell, where ωB97X-D3(BJ) finds that lower. Those states were tested for stability only in that functional, from which the others start. The d⁰ molecules of Cr, Ru and Os were tested too, unless a doubt says otherwise, but are taken as open shells only where all four functionals prefer that by 8 kJ/mol or more, since exact exchange favours it. Other singlet molecules are restricted and untested. r²SCAN has no exact exchange, and usually puts barriers too low. Spin–orbit coupling is left out, but for the levels of free O, OH and halogen atoms, which are from separate first-order PBE0 runs in our DFT code.", "CCSD(T)": "On restricted Hartree–Fock orbitals with a frozen core, in def2-TZVPP, plus MP2's change on going to def2-QZVPP. It isn't extrapolated to a complete basis. Transition metals' outer s and p shells, and the d shells of Ga to Br and In to I, are correlated in these valence bases with no counterpoise correction, which overbinds their saddles and complexes (by up to 26 kJ/mol, or 39%, in a few tests in MP2).", "thermal_terms": "Ideal gases at 1 bar, of rigid rotors with unscaled harmonic vibrations, each in one conformer. The entropy of modes under about 100 cm⁻¹ is damped by Grimme's formula. All the methods share these terms.", "rates": "Transition-state theory from the free reactants over each saddle, with Eckart's tunnelling. That is in series with their meeting, as hard spheres 5 Å across, and with the products' parting, by detailed balance with such a meeting (or for a single product, with its falling apart at kT/h). They're forward rates, in the limit of high pressure, with any complex in a steady state. An error of 10 kJ/mol changes one eightfold at 300 °C. The shared entropies' error can be tenfold too, and isn't in the spread."}, "known_errors": ["Against measurements on small molecules, ωB97M-V missed three of our five marks. Its reaction enthalpies are off by 7 kJ/mol on average (8%) in 27 cases with no transition metal, which passed, and by 20 (24%) in 14 with one, which missed. Its 16 rates of abstraction are off threefold on average, which passed. Its 12 other rates are off twentyfold, and their changes between like cases by 106%, which missed. The worst are its only two of transition metals: Ti(NMe2)4 with NH3 is ten million times too slow, for no known reason, and Fe(CO)4 with H2, which changes spin, 20,000 times too fast. Its 20 activation energies are off by 7 kJ/mol (42%), which missed. In that order CCSD(T), which lacks that Ti case, is off by 6%, 16%, elevenfold, eightfold and 21%. Four more cases have no calculated rate. Nearly all the rates are of silanes and germanes, and none is of Mo, W, Ru, Rh or Ir, nor of an exchange between centres, a silylation, an addition to an oxo or a transfer of O.", "In 47 random cases with a rate, most of them small, a separate search from other random starts gave one over ten times higher in 1 (2%), by 300,000 times, and over ten times lower in 2.", "DFT refines only the potential's lowest saddle for a stage, unless that fails. "], "molecules": {"SiH4": {"spin": "singlet", "reacting_bonds": ["Si–H 1.48 Å, order 0.96"], "charges_e": ["Si +0.29"], "dipole_D": 0.0, "symmetry_number": 12}, "H": {"spin": "doublet", "dipole_D": 0.0, "symmetry_number": 1}, "SiH3": {"spin": "doublet", "dipole_D": 0.01, "symmetry_number": 3}, "H2": {"spin": "singlet", "reacting_bonds": ["H–H 0.76 Å, order 1.00"], "dipole_D": 0.0, "symmetry_number": 2}}, "reaction_enthalpy_at_298_K_kJ_mol": {"ωB97M-V": -44.1, "PW6B95-D3(BJ)": -50.2, "PBE0-D3(BJ)": -49.0, "r²SCAN-D4": -61.6, "CCSD(T)": -51.2, "range": "17.5 kJ/mol, 34% of their mean size", "signs": "agree"}, "of_which_zero_point_kJ_mol": 0.0, "reaction_entropy_at_298_K_J_mol_K": 28.4, "ωB97M-V_reaction_free_energy_at_1_bar_kJ_mol": {"100 °C": -54.7, "200 °C": -57.7, "300 °C": -60.7, "400 °C": -63.6}, "paths": [{"whole_spin": "doublet", "tries": 240, "path": "The lowest found. A lower one may exist.", "stages": [{"saddle_between": "the reactants' complex and the products' complex, by descents in DFT", "imaginary_mode_cm-1": "1078i", "enthalpy_over_the_free_reactants_at_298_K_kJ_mol": {"ωB97M-V": 14.1, "PW6B95-D3(BJ)": 5.2, "PBE0-D3(BJ)": 0.3, "r²SCAN-D4": -11.5, "CCSD(T)": 15.7, "range": "27.2 kJ/mol, 291% of their mean size", "signs": "differ"}, "of_which_zero_point_kJ_mol": -3.2, "entropy_at_298_K_J_mol_K": -77.2, "parting": ["Si–H 1.59 Å, order 0.73"], "forming": ["H–H 1.19 Å, order 0.20"], "charge_on_the_first_reactants_atoms_e": 0.02, "spin_on_them": 0.37, "structure_Å": "Si 0.00 0.00 0.00; H -0.45 -1.39 -0.29; H 0.26 0.16 1.45; H -1.03 0.98 -0.45; H 1.35 0.28 -0.79; H 2.36 0.49 -1.38"}]}], "rates": {"°C": [100, 200, 300, 400], "log10_rate_constant_cm3_per_molecule_and_s": {"ωB97M-V": [-12.1, -11.6, -11.2, -11.0], "PW6B95-D3(BJ)": [-10.9, -10.7, -10.5, -10.3], "PBE0-D3(BJ)": [-10.3, -10.2, -10.1, -10.0], "r²SCAN-D4": [-9.0, -9.1, -9.2, -9.2], "CCSD(T)": [-12.3, -11.8, -11.4, -11.1], "range": [3.3, 2.7, 2.2, 1.9]}, "ωB97M-V_log10_chance_per_collision": [-3.4, -3.0, -2.7, -2.4], "ωB97M-V_limited_at_300_°C_by": "a saddle", "ωB97M-V_tunnelling_factor_at_the_highest_saddle": [2.1, 1.6, 1.4, 1.3]}, "run_times": ["search over shapes, conformers and spins, with the learned potential OrbMol-v2, 3 runs (2 to 5 atoms): 12 to 13 s each on 4 vCPUs (AMD EPYC, Intel Xeon).", "ωB97X-D3(BJ) relaxations and vibrations, and single points in four functionals, in PySCF, 4 runs (1 to 5 atoms): 3 to 24 s each on 4 vCPUs (AMD EPYC).", "search for a reaction's path, with the learned potential OrbMol-v2, 2 runs (6 atoms): 90 to 138 s each on 16 vCPUs (AMD EPYC).", "ωB97X-D3(BJ) saddle search and vibrations, and single points in four functionals, in PySCF (6 atoms): 148 s on 4 vCPUs (AMD EPYC).", "CCSD(T) in a triple-zeta basis, and MP2 in that and a quadruple-zeta one, in PySCF, 5 runs (1 to 6 atoms): 2 to 39 s each on 4 vCPUs (AMD EPYC)."]}